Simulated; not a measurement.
{"material": "P-6m2 InSe(0001) on Fm-3m K₂SiF₆(111)", "family": "junctions of semiconductors and insulators", "design": {"substrate": "K2SiF6", "film": "InSe P-6m2", "fit": 1}, "method": "One abrupt interface between two stoichiometric slabs in vacuum, at 0 K, with the film strained to the substrate. Indices are on the axes of each space group's standard setting. Each crystal was relaxed beforehand in r²SCAN+rVV10 in VASP. The learned potential PET-MAD ranked its faces and endings, and with D3 chose the arrangement, and but for magnetic metals and some other magnets set the film's thinning and inner displacements and each slab's far face, which DFT holds as they are. r²SCAN+rVV10 in our DFT code (PAW, 480 eV, dipole correction) relaxed up to 6 Å on each side of the interface, and the same atoms of each slab alone, for up to three pairs of endings. The values are those of the pair with the highest work of separation less the cost of its two cuts, which is the potential's less what the bare slabs gain in DFT. Band edges are those of the unstrained bulk crystals in HSE06, plus any spin–orbit shift from r²SCAN in VASP, lined up by the atoms' potentials in each slab's middle, and followed to the interface along any field there.", "check_against_measurements": {"summary": "The valence offsets were compared with published measurements on 103 pairs, whatever face was measured, and the conduction offsets on 40, many of them derived from measured gaps. They were 0.91 and 0.93 eV off (root mean square). Half of the valence offsets were within 0.38 eV, but 19 missed by over 1 eV, and the worst by 3.9 eV. Sorted afterwards, those with a face that is said to be made neutral by a partly filled plane, or with a warning of a field, did no better than predicting no change, and those with a gap of over 6 eV were about 1.2 eV off. The work and the dipole are unchecked. About a fifth of the library was added after this comparison: most of its magnets, ordered alloys and semimetals, every crystal of over 24 atoms, and those with Pr, Nd or a noble gas.", "properties": {"valence offset": {"bar": "missed, with a mean error in a change of 0.92 eV, against a bar of 0.35 and 1.76 for predicting no change", "least_change_taken_as_resolved": "0.95 eV"}, "conduction offset": {"bar": "missed, with a mean error in a change of 0.70 eV, against a bar of 0.35 and 1.42 for predicting no change", "least_change_taken_as_resolved": "0.95 eV"}}}, "known_limit": "Our DFT code often warns that a k-mesh, which is shifted off Γ, lacks the crystal's symmetry. For 107 bulk crystals with that warning, the HSE06 gaps were within 0.1 eV of VASP's. Its effect on the slabs is untested.", "warnings": ["Nothing tests how far the two crystals would react in time, or whether this interface could be grown. Other faces, endings or oxygen contents can give very different values."], "substrate": {"formula": "K2SiF6", "space_group": "Fm-3m", "lattice_lengths_A": [7.905, 7.905, 7.905], "face": "(111)", "cells_in_the_ending": 1, "outer_planes_before_relaxing": "KF₃, Si at 1.1 Å, KF₃ at 2.2 Å", "on_the_relaxed_bare_face": "each element's outermost atom lies at a depth of 0.0 Å for K, 0.1 Å for F and 1.1 Å for Si", "hse06_gap_eV": 10.2, "r2scan_rvv10_gap_without_spin_orbit_coupling_eV": 8.76, "spin_orbit_coupling_included": false, "bare_ionisation_energy_eV": 9.52, "bare_electron_affinity_eV": -0.68}, "film": {"formula": "InSe", "space_group": "P-6m2", "lattice_lengths_A": [4.026, 4.026, 16.891], "face": "(0001)", "cells_in_the_ending": 1, "outer_planes_before_relaxing": "Se, In at 1.3 Å", "on_the_relaxed_bare_face": "each element's outermost atom lies at a depth of 0.0 Å for Se and 1.2 Å for In", "note": "The lattice lengths are the unstrained crystal's, and the bare levels the strained film's.", "hse06_gap_eV": 1.1, "r2scan_rvv10_gap_without_spin_orbit_coupling_eV": 0.79, "spin_orbit_coupling_included": true, "bare_ionisation_energy_eV": 5.75, "bare_electron_affinity_eV": 4.65}, "fit": "7 cells of InSe(0001) on 4 of K₂SiF₆(111), with [5-4-10] along [10-1], in 108.2 Å² and 256 atoms; the film is strained by +5.0% and +5.0% in the plane and −3.7% along its normal", "values": {"valence_offset_eV": 4.01, "conduction_offset_eV": -5.09, "work_of_separation_J_per_m2": 0.17, "shortest_distance_across_A": 3.32, "interface_dipole_eV": 0.23, "alignment": "straddling (type I), with the lower conduction edge in InSe and the higher valence edge in InSe"}, "standard_errors": {}, "definitions": {"valence_offset_eV": "The film's valence edge less the substrate's.", "conduction_offset_eV": "The film's conduction edge less the substrate's.", "work_of_separation_J_per_m2": "The energy to part the interface into two relaxed slabs, with the film still strained.", "shortest_distance_across_A": "The shortest distance between an atom of the substrate and one of the film.", "interface_dipole_eV": "How far joining raises the film's levels against the substrate's, from where a common vacuum level puts them."}, "search": ["the learned potential PET-MAD, with D3's dispersion, relaxed 32 placings, and has a work of separation of 0.19 J/m² for this one", "K₂SiF₆ ends, before relaxing and in one cell of its face, in KF₃, Si at 1.1 Å, KF₃ at 2.2 Å", "InSe ends, before relaxing and in one cell of its face, in Se, In at 1.3 Å"], "other_endings": [], "bonding": "shortest distance across 3.32 Å (Se–F, the film's atom first); contacts within 1.17 times their covalent radii and 0.7 Å of both atoms' shortest: Se–K 2.8 per nm² at 3.35–3.50 Å", "structure": {"cell_A": [[11.179, 0.0, 0.0], [-5.589, 9.681, 0.0], [0.0, 0.0, 64.0]], "symbols": "K F F F Si F F F K K F F F Si F F F K K F F F Si F F F K K F F F Si F F F K K F F F Si F F F K K F F F Si F F F K K F F F Si F F F K K F F F Si F F F K K F F F Si F F F K K F F F Si F F F K K F F F Si F F F K K F F F Si F F F K K F F F Si F F F K K F F F Si F F F K K F F F Si F F F K K F F F Si F F F K Se In In Se Se In In Se Se In In Se Se In In Se Se In In Se Se In In Se Se In In Se Se In In Se Se In In Se Se In In Se Se In In Se Se In In Se Se In In Se Se In In Se Se In In Se Se In In Se Se In In Se Se In In Se Se In In Se Se In In Se Se In In Se Se In In Se Se In In Se Se In In Se Se In In Se Se In In Se Se In In Se Se In In Se", "substrate_atoms": 144, "positions_from_the_learned_potential_A": [[-0.0, 3.22, 7.71], [4.38, 0.69, 7.82], [2.79, 3.44, 7.82], [1.2, 0.69, 7.81], [2.79, 4.84, 8.77], [-1.6, 4.15, 9.76], [-0.0, 1.38, 9.76], [1.59, 4.15, 9.77], [2.79, 1.61, 9.98], [2.79, 4.84, 12.27], [1.59, 2.31, 12.43], [2.79, 0.23, 12.43], [4.0, 2.31, 12.43], [2.79, 1.61, 13.41], [4.0, 0.92, 14.39], [2.79, 3.0, 14.39], [1.59, 0.92, 14.39], [-0.0, 3.23, 14.55], [2.79, 1.61, 16.84], [-1.2, 3.92, 17.0], [-0.0, 1.84, 17.0], [1.2, 3.92, 17.0], [-0.0, 3.23, 17.98], [1.2, 2.53, 18.96], [-0.0, 4.61, 18.96], [-1.2, 2.53, 18.96], [2.79, 4.84, 19.12], [0.01, 3.24, 21.43], [4.41, 0.72, 21.61], [2.78, 3.48, 21.62], [1.22, 0.7, 21.63], [0.01, 0.02, 22.62], [-1.57, 4.18, 23.58], [-0.0, 1.42, 23.56], [1.61, 4.17, 23.59], [2.8, 1.64, 23.67], [-2.8, 8.06, 7.71], [1.58, 5.53, 7.82], [-0.01, 8.28, 7.82], [-1.59, 5.53, 7.81], [-0.0, 9.68, 8.77], [-4.4, 8.99, 9.76], [-2.8, 6.22, 9.76], [-1.2, 8.99, 9.77], [-0.0, 6.45, 9.98], [-0.0, 9.68, 12.27], [-1.2, 7.15, 12.43], [0.0, 5.07, 12.43], [1.2, 7.15, 12.43], [-0.0, 6.45, 13.41], [1.2, 5.76, 14.39], [-0.0, 7.84, 14.39], [-1.2, 5.76, 14.39], [-2.79, 8.07, 14.55], [-0.0, 6.45, 16.84], [-4.0, 8.76, 17.0], [-2.79, 6.68, 17.0], [-1.59, 8.76, 17.0], [-2.79, 8.07, 17.98], [-1.59, 7.37, 18.96], [-2.79, 9.45, 18.96], [-4.0, 7.37, 18.96], [-0.0, 9.68, 19.12], [-2.79, 8.09, 21.42], [1.6, 5.56, 21.64], [0.02, 8.33, 21.6], [-1.6, 5.55, 21.61], [-2.78, 4.87, 22.62], [-4.38, 9.01, 23.6], [-2.79, 6.27, 23.56], [-1.21, 8.99, 23.53], [0.01, 6.49, 23.64], [5.59, 3.22, 7.71], [9.97, 0.69, 7.82], [8.38, 3.44, 7.82], [6.79, 0.69, 7.81], [8.38, 4.84, 8.77], [3.99, 4.15, 9.76], [5.59, 1.38, 9.76], [7.18, 4.15, 9.77], [8.38, 1.61, 9.98], [-2.79, 4.84, 12.27], [7.18, 2.31, 12.43], [8.38, 0.23, 12.43], [9.59, 2.31, 12.43], [8.38, 1.61, 13.41], [9.59, 0.92, 14.39], [8.38, 3.0, 14.39], [7.18, 0.92, 14.39], [5.59, 3.23, 14.55], [8.38, 1.61, 16.84], [4.39, 3.92, 17.0], [5.59, 1.84, 17.0], [6.79, 3.92, 17.0], [5.59, 3.23, 17.98], [6.79, 2.53, 18.96], [5.59, 4.61, 18.96], [4.39, 2.53, 18.96], [-2.79, 4.84, 19.12], [5.59, 3.24, 21.42], [10.01, 0.7, 21.6], [8.39, 3.48, 21.63], [6.8, 0.72, 21.64], [5.6, 0.02, 22.61], [4.02, 4.15, 23.54], [5.58, 1.4, 23.59], [7.2, 4.17, 23.59], [8.4, 1.64, 23.6], [2.79, 8.06, 7.71], [7.17, 5.53, 7.82], [5.58, 8.28, 7.82], [4.0, 5.53, 7.81], [5.59, 9.68, 8.77], [1.19, 8.99, 9.76], [2.79, 6.22, 9.76], [4.39, 8.99, 9.77], [5.59, 6.45, 9.98], [5.59, 9.68, 12.27], [4.39, 7.15, 12.43], [5.59, 5.07, 12.43], [6.79, 7.15, 12.43], [5.59, 6.45, 13.41], [6.79, 5.76, 14.39], [5.59, 7.84, 14.39], [4.39, 5.76, 14.39], [2.79, 8.07, 14.55], [5.59, 6.45, 16.84], [1.59, 8.76, 17.0], [2.79, 6.68, 17.0], [4.0, 8.76, 17.0], [2.79, 8.07, 17.98], [4.0, 7.37, 18.96], [2.79, 9.45, 18.96], [1.59, 7.37, 18.96], [5.59, 9.68, 19.12], [2.81, 8.08, 21.42], [7.19, 5.54, 21.63], [5.61, 8.31, 21.63], [3.99, 5.54, 21.6], [2.81, 4.86, 22.61], [1.2, 8.99, 23.58], [2.84, 6.25, 23.57], [4.38, 9.01, 23.57], [5.6, 6.47, 23.64], [0.64, 8.9, 56.29], [-0.95, 7.06, 55.13], [-0.96, 7.06, 52.33], [0.64, 8.9, 51.17], [-1.76, 9.36, 48.14], [0.64, 8.89, 46.99], [0.63, 8.9, 44.2], [-1.76, 9.36, 43.04], [0.64, 8.9, 40.01], [-0.96, 7.05, 38.86], [-0.96, 7.06, 36.07], [0.64, 8.9, 34.91], [-1.76, 9.36, 31.88], [0.63, 8.9, 30.73], [0.61, 8.89, 27.92], [-1.78, 9.37, 26.77], [3.04, 1.98, 56.29], [1.44, 0.14, 55.13], [1.44, 0.14, 52.33], [3.03, 1.98, 51.17], [0.64, 2.44, 48.14], [3.03, 1.98, 46.99], [3.03, 1.98, 44.2], [0.63, 2.44, 43.04], [3.04, 1.98, 40.01], [1.44, 0.14, 38.86], [1.44, 0.14, 36.07], [3.03, 1.98, 34.91], [0.64, 2.44, 31.88], [3.03, 1.98, 30.75], [3.03, 1.98, 27.95], [0.65, 2.44, 26.76], [-3.35, 7.52, 56.29], [6.23, 5.67, 55.13], [6.23, 5.67, 52.33], [-3.35, 7.52, 51.17], [5.43, 7.97, 48.14], [-3.36, 7.51, 46.99], [-3.36, 7.51, 44.2], [5.42, 7.97, 43.04], [-3.35, 7.51, 40.01], [6.23, 5.67, 38.86], [6.23, 5.67, 36.07], [-3.35, 7.52, 34.91], [5.43, 7.97, 31.88], [-3.36, 7.51, 30.72], [-3.34, 7.5, 27.92], [5.43, 7.95, 26.78], [-0.15, 4.75, 56.29], [9.43, 2.91, 55.13], [9.42, 2.91, 52.33], [-0.16, 4.75, 51.17], [-2.56, 5.21, 48.14], [-0.16, 4.75, 46.99], [-0.16, 4.75, 44.2], [-2.56, 5.21, 43.04], [-0.16, 4.75, 40.01], [9.42, 2.9, 38.86], [9.42, 2.91, 36.07], [-0.16, 4.75, 34.91], [-2.56, 5.21, 31.88], [-0.16, 4.74, 30.73], [-0.18, 4.72, 27.93], [-2.55, 5.2, 26.75], [10.23, 0.6, 56.29], [3.04, 8.44, 55.13], [3.04, 8.44, 52.33], [10.22, 0.6, 51.17], [7.82, 1.06, 48.14], [10.22, 0.6, 46.99], [10.22, 0.6, 44.2], [7.82, 1.06, 43.04], [10.22, 0.6, 40.01], [3.04, 8.44, 38.86], [3.04, 8.44, 36.07], [10.22, 0.6, 34.91], [7.82, 1.06, 31.88], [10.22, 0.59, 30.73], [10.25, 0.59, 27.92], [7.83, 1.06, 26.83], [3.84, 6.13, 56.29], [2.24, 4.29, 55.13], [2.24, 4.29, 52.33], [3.83, 6.13, 51.17], [1.43, 6.59, 48.14], [3.83, 6.13, 46.99], [3.83, 6.13, 44.2], [1.43, 6.59, 43.04], [3.83, 6.13, 40.01], [2.24, 4.29, 38.86], [2.24, 4.29, 36.07], [3.83, 6.13, 34.91], [1.43, 6.59, 31.88], [3.83, 6.13, 30.73], [3.83, 6.1, 27.93], [1.42, 6.58, 26.79], [7.03, 3.37, 56.29], [5.44, 1.52, 55.13], [5.43, 1.52, 52.33], [7.03, 3.37, 51.17], [4.63, 3.82, 48.14], [7.02, 3.36, 46.99], [7.02, 3.36, 44.2], [4.63, 3.83, 43.04], [7.03, 3.37, 40.01], [5.43, 1.52, 38.86], [5.43, 1.52, 36.07], [7.03, 3.37, 34.91], [4.63, 3.82, 31.88], [7.02, 3.36, 30.73], [7.02, 3.39, 27.93], [4.63, 3.81, 26.76]], "relaxed_positions_A": [[-0.0, 3.22, 7.71], [4.38, 0.69, 7.82], [2.79, 3.44, 7.82], [1.2, 0.69, 7.81], [2.79, 4.84, 8.77], [-1.6, 4.15, 9.76], [-0.0, 1.38, 9.76], [1.59, 4.15, 9.77], [2.79, 1.61, 9.98], [2.79, 4.84, 12.27], [1.59, 2.31, 12.43], [2.79, 0.23, 12.43], [4.0, 2.31, 12.43], [2.79, 1.61, 13.41], [4.0, 0.92, 14.39], [2.79, 3.0, 14.39], [1.59, 0.92, 14.39], [0.0, 3.23, 14.55], [2.79, 1.61, 16.84], [-1.2, 3.92, 17.0], [0.0, 1.84, 17.0], [1.2, 3.92, 17.0], [0.0, 3.23, 17.98], [1.2, 2.53, 18.96], [0.0, 4.61, 18.96], [-1.2, 2.53, 18.96], [2.79, 4.84, 19.12], [0.01, 3.24, 21.42], [4.41, 0.72, 21.6], [2.78, 3.47, 21.6], [1.22, 0.7, 21.62], [0.01, 0.01, 22.61], [-1.57, 4.17, 23.55], [-0.0, 1.42, 23.55], [1.61, 4.17, 23.58], [2.8, 1.63, 23.66], [-2.8, 8.06, 7.71], [1.58, 5.53, 7.82], [-0.01, 8.28, 7.82], [-1.59, 5.53, 7.81], [-0.0, 9.68, 8.77], [-4.4, 8.99, 9.76], [-2.8, 6.22, 9.76], [-1.2, 8.99, 9.77], [-0.0, 6.45, 9.98], [0.0, 9.68, 12.27], [-1.2, 7.15, 12.43], [0.0, 5.07, 12.43], [1.2, 7.15, 12.43], [0.0, 6.45, 13.41], [1.2, 5.76, 14.39], [0.0, 7.84, 14.39], [-1.2, 5.76, 14.39], [-2.79, 8.07, 14.55], [0.0, 6.45, 16.84], [-4.0, 8.76, 17.0], [-2.79, 6.68, 17.0], [-1.59, 8.76, 17.0], [-2.79, 8.07, 17.98], [-1.59, 7.37, 18.96], [-2.79, 9.45, 18.96], [-4.0, 7.37, 18.96], [0.0, 9.68, 19.12], [-2.79, 8.09, 21.41], [1.59, 5.55, 21.62], [0.02, 8.33, 21.59], [-1.6, 5.55, 21.6], [-2.79, 4.86, 22.6], [-4.38, 9.01, 23.58], [-2.79, 6.27, 23.54], [-1.21, 8.98, 23.52], [0.0, 6.48, 23.62], [5.59, 3.22, 7.71], [9.97, 0.69, 7.82], [8.38, 3.44, 7.82], [6.79, 0.69, 7.81], [8.38, 4.84, 8.77], [3.99, 4.15, 9.76], [5.59, 1.38, 9.76], [7.18, 4.15, 9.77], [8.38, 1.61, 9.98], [-2.79, 4.84, 12.27], [7.18, 2.31, 12.43], [8.38, 0.23, 12.43], [9.59, 2.31, 12.43], [8.38, 1.61, 13.41], [9.59, 0.92, 14.39], [8.38, 3.0, 14.39], [7.18, 0.92, 14.39], [5.59, 3.23, 14.55], [8.38, 1.61, 16.84], [4.39, 3.92, 17.0], [5.59, 1.84, 17.0], [6.79, 3.92, 17.0], [5.59, 3.23, 17.98], [6.79, 2.53, 18.96], [5.59, 4.61, 18.96], [4.39, 2.53, 18.96], [-2.79, 4.84, 19.12], [5.59, 3.24, 21.41], [10.0, 0.7, 21.59], [8.39, 3.48, 21.61], [6.8, 0.72, 21.62], [5.59, 0.01, 22.6], [4.03, 4.15, 23.52], [5.58, 1.4, 23.57], [7.2, 4.17, 23.57], [8.4, 1.63, 23.58], [2.79, 8.06, 7.71], [7.17, 5.53, 7.82], [5.58, 8.28, 7.82], [4.0, 5.53, 7.81], [5.59, 9.68, 8.77], [1.19, 8.99, 9.76], [2.79, 6.22, 9.76], [4.39, 8.99, 9.77], [5.59, 6.45, 9.98], [5.59, 9.68, 12.27], [4.39, 7.15, 12.43], [5.59, 5.07, 12.43], [6.79, 7.15, 12.43], [5.59, 6.45, 13.41], [6.79, 5.76, 14.39], [5.59, 7.84, 14.39], [4.39, 5.76, 14.39], [2.79, 8.07, 14.55], [5.59, 6.45, 16.84], [1.59, 8.76, 17.0], [2.79, 6.68, 17.0], [4.0, 8.76, 17.0], [2.79, 8.07, 17.98], [4.0, 7.37, 18.96], [2.79, 9.45, 18.96], [1.59, 7.37, 18.96], [5.59, 9.68, 19.12], [2.8, 8.08, 21.42], [7.19, 5.54, 21.61], [5.61, 8.31, 21.62], [3.99, 5.54, 21.58], [2.8, 4.86, 22.6], [1.2, 8.99, 23.56], [2.83, 6.25, 23.55], [4.38, 9.01, 23.55], [5.6, 6.46, 23.63], [0.65, 8.9, 56.28], [-0.95, 7.05, 55.12], [-0.96, 7.05, 52.32], [0.64, 8.9, 51.17], [-1.76, 9.35, 48.13], [0.64, 8.89, 46.98], [0.64, 8.89, 44.19], [-1.76, 9.35, 43.03], [0.64, 8.89, 40.01], [-0.96, 7.05, 38.85], [-0.96, 7.05, 36.06], [0.64, 8.9, 34.9], [-1.76, 9.35, 31.87], [0.63, 8.89, 30.72], [0.61, 8.89, 27.92], [-1.78, 9.37, 26.77], [3.04, 1.98, 56.28], [1.44, 0.14, 55.12], [1.44, 0.14, 52.32], [3.04, 1.98, 51.17], [0.64, 2.44, 48.13], [3.03, 1.98, 46.98], [3.03, 1.98, 44.19], [0.63, 2.44, 43.03], [3.04, 1.98, 40.01], [1.44, 0.14, 38.85], [1.44, 0.14, 36.06], [3.04, 1.98, 34.9], [0.64, 2.44, 31.87], [3.03, 1.98, 30.74], [3.03, 1.99, 27.96], [0.65, 2.44, 26.76], [-3.35, 7.51, 56.28], [6.24, 5.67, 55.12], [6.23, 5.67, 52.32], [-3.35, 7.51, 51.17], [5.43, 7.97, 48.13], [-3.36, 7.51, 46.98], [-3.36, 7.51, 44.19], [5.43, 7.97, 43.03], [-3.35, 7.51, 40.01], [6.23, 5.67, 38.85], [6.23, 5.67, 36.06], [-3.35, 7.51, 34.9], [5.43, 7.97, 31.87], [-3.36, 7.51, 30.72], [-3.35, 7.5, 27.92], [5.43, 7.95, 26.79], [-0.15, 4.75, 56.28], [9.43, 2.9, 55.12], [9.42, 2.9, 52.32], [-0.16, 4.75, 51.17], [-2.56, 5.2, 48.13], [-0.16, 4.74, 46.98], [-0.16, 4.74, 44.19], [-2.56, 5.21, 43.03], [-0.16, 4.75, 40.01], [9.42, 2.9, 38.85], [9.42, 2.9, 36.06], [-0.16, 4.75, 34.9], [-2.56, 5.2, 31.87], [-0.16, 4.74, 30.73], [-0.17, 4.73, 27.93], [-2.55, 5.2, 26.76], [10.23, 0.6, 56.28], [3.04, 8.44, 55.12], [3.04, 8.44, 52.32], [10.22, 0.6, 51.17], [7.82, 1.05, 48.13], [10.22, 0.59, 46.98], [10.22, 0.6, 44.19], [7.82, 1.06, 43.03], [10.22, 0.6, 40.01], [3.04, 8.43, 38.85], [3.04, 8.44, 36.06], [10.22, 0.6, 34.9], [7.82, 1.05, 31.87], [10.22, 0.59, 30.72], [10.25, 0.6, 27.92], [7.83, 1.06, 26.83], [3.84, 6.13, 56.28], [2.24, 4.29, 55.12], [2.24, 4.29, 52.32], [3.83, 6.13, 51.17], [1.43, 6.59, 48.13], [3.83, 6.13, 46.98], [3.83, 6.13, 44.19], [1.43, 6.59, 43.03], [3.83, 6.13, 40.01], [2.24, 4.28, 38.85], [2.24, 4.29, 36.06], [3.83, 6.13, 34.9], [1.43, 6.59, 31.87], [3.83, 6.12, 30.73], [3.83, 6.1, 27.93], [1.42, 6.58, 26.8], [7.03, 3.36, 56.28], [5.44, 1.52, 55.12], [5.43, 1.52, 52.32], [7.03, 3.36, 51.17], [4.63, 3.82, 48.13], [7.02, 3.36, 46.98], [7.02, 3.36, 44.19], [4.63, 3.82, 43.03], [7.03, 3.36, 40.01], [5.43, 1.52, 38.85], [5.43, 1.52, 36.06], [7.03, 3.36, 34.9], [4.63, 3.82, 31.87], [7.03, 3.36, 30.73], [7.02, 3.39, 27.93], [4.63, 3.81, 26.77]], "largest_force_eV_per_A": 0.029}, "run_times": ["structure search with the learned potential PET-MAD and D3 (256 atoms): 865 s on 16 vCPUs (AMD EPYC).", "r²SCAN+rVV10 potentials and edges of a bulk crystal in our DFT code, 2 runs (8 to 9 atoms): 5 to 7 s each on 16 vCPUs (AMD EPYC).", "HSE06 band edges of a bulk crystal in our DFT code, 2 runs (8 to 9 atoms): 10 s each on 16 vCPUs (AMD EPYC).", "r²SCAN+rVV10 relaxation of a slab in our DFT code, 3 runs (112 to 256 atoms): 49 to 1,063 s each on 16 vCPUs (AMD EPYC).", "r²SCAN+rVV10 single point of a slab in our DFT code, 3 runs (112 to 256 atoms): 63 to 350 s each on 16 vCPUs (AMD EPYC, Intel Xeon)."]}